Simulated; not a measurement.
{"formula": "La4O3N", "space_group": "Cmmm", "property": "plasma frequency and Fermi velocity", "method": {"name": "r²SCAN", "program": "The DFT code and BoltzTraP2 26.3.1", "known_error": "In our tests on 28 metals, its plasma frequencies missed the measured ones by 13% in the median and were mostly too high, most of all in the magnets Fe and FeSn, at 1.7 and 2.6 times the measured."}, "notes": ["BoltzTraP2 interpolated the bands from 12673 irreducible k-points. The sums over the Fermi surface are at 300 K, without spin–orbit coupling. The plasma frequency is Drude's, unscreened. All electrons are taken to have one mean free path λ, which isn't calculated. Correlations that make electrons heavier are left out."], "caution": "The crystal's structure or ground state is in some doubt; see the notes after the results.", "values": {"plasma_frequency_eV": 5.32, "rms_fermi_velocity_1e5_m_per_s": 7.16, "resistivity_times_mean_free_path_1e-16_ohm_m2": 13.0, "lowest_plasma_frequency_eV": 5.11, "highest_plasma_frequency_eV": 5.54, "resistivity_times_mean_free_path_along_best_axis_1e-16_ohm_m2": 12.3, "resistivity_times_mean_free_path_along_worst_axis_1e-16_ohm_m2": 13.5}, "structure": {"cell": {"a": 7.335, "b": 10.356, "c": 3.666}, "sites": [["La", "4g", 0.2465, 0, 0], ["La", "4j", 0, 0.2476, 0.5], ["O", "2c", 0.5, 0, 0.5], ["O", "4e", 0.25, 0.25, 0], ["N", "2d", 0, 0, 0.5]], "relaxed_in": "r²SCAN", "starting_structure": "a guess, made by putting other elements into another crystal's structure, and relaxing or resizing it with learned potentials"}, "ground_state": {"method": "r²SCAN", "program": "dft", "energy_above_hull_meV_per_atom": 3, "magnetic_order": "none"}, "notes_on_the_results": {"notes": ["The plasma frequency is 5.54 eV along c, 5.29 along b and 5.11 along a, with a root mean square of 5.32. On their own k-mesh, these sums have 0.37 states per eV and atom at the Fermi level.", "The resistivity times λ is 12.3 × 10⁻¹⁶ Ω m² along c, 13.2 along b and 13.5 along a, with a harmonic mean of 13.0.", "The remaining notes are on the crystal's structure and ground state.", "Learned potentials relaxed some other structures of this formula and put them higher, and DFT didn't calculate them, so one may still be lower."]}, "run_times": {"this_property": ["r²SCAN single point with band energies (8 atoms, 324 k-points, bands at 100 k-points): 22 s on 4 vCPUs (AMD EPYC).", "r²SCAN single point with band energies, 16 runs (8 atoms, 324 k-points): from 8 s (bands at 320 k-points) to 33 s (bands at 2,112 k-points) on 16 vCPUs (AMD EPYC), summing to 5.7 min.", "BoltzTraP2, band interpolation and Boltzmann transport, 4 runs (8 atoms, 4 bands): from 7 s (100 irreducible k-points) to 15 s (1,612 irreducible k-points) on 4 vCPUs (Intel Xeon), summing to 37 s.", "BoltzTraP2, band interpolation and Boltzmann transport, 2 runs (8 atoms, 4 bands): 58 s (4,394 irreducible k-points) and 11 min (12,673 irreducible k-points) on 32 vCPUs.", "Together these used 7.9 vCPU-hours."]}}